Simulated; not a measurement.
{"series": "N₂ molecules in amorphous Ga–Zn oxide (Ga:Zn = 1:2)", "what_changes": "the site", "about": "These values are gathered from the members' own records, and the series may have further members that aren't given here. A pair of members is compared in the methods that have both. The methods disagree on it if two put it in opposite orders, each by more than any stated margin, and it's otherwise too close to tell if one is within that margin. Signs are counted likewise. A percentage is null where the mean size is within the margin. Agreement between methods doesn't show that they're right.", "quantities": [{"quantity": "the barrier of the lowest hop found at charge 0 (N₂ moves to another place), in eV", "methods_and_checks": ["Plane-wave PAW DFT in our DFT code, in periodic amorphous cells of about 72 metal atoms that a learned potential quenched and r²SCAN relaxed. r²SCAN found the structures, and the hybrids are single points there. DD-PBE0 has 1/ε∞ of exact exchange, and HISS is a double range-separated hybrid. Each site is an O that was chosen beside its cell's widest void. \"HSE06, relaxed\" is no single point, but has each structure converged again in HSE06. At each charge DFT relaxed starting structures about the site. Where a first round of those gave a form of the wanted sort, with an even number of electrons, a learned potential proposed more. The lowest form of that sort was taken, which needn't be the lowest in the cell. Where hops were searched, it then settled, step by step, into any lower minimum that it reaches with its charge kept, either over less than 0.2 eV or, if that minimum is no hop away, by a way no higher than its lowest hop. The film wasn't annealed about it. Only whole, neutral N₂ was searched. The first starts lay within about 3.5 Å of the chosen O, and were followed wherever they relaxed to. No dispersion correction was added, which would lower a molecule's energy in the film. Its turning and rattling are treated as harmonic vibrations, which is crude in a wide void. A hop moves the defect by over 1.5 Å, or changes which anions are bonded to each other. It keeps its charge all the way, and in r²SCAN has a barrier back of at least 0.15 eV. Ways on which the charge leaves for a band weren't aimed at, and don't count. A hop may only cross the void that it's in, and leaving that can take several times as much, so the lowest doesn't show how mobile it is. It starts beside its cell's widest void, so the barriers to leaving that are probably higher than those between narrower places. A hop's barrier is r²SCAN's highest saddle over the start, with no zero-point energy or correction for images. Where it has several, those within 0.1 eV of that one were tested too, and some lower ones, as where its prefactor is large. Its rate adds the waiting time over any of them that lengthens the wait by a quarter or more in some method. An untested one may still be the slowest. A rate is along that one way, and counts no time in any minimum but the start. A hop's end may fall further. A single hop may be undone, so these aren't the activation energies of diffusion. A hop is a site's lowest of its sort in r²SCAN, even where the defect would sooner ionise. A site has no value where none of that sort was converged, and may have none where its search suggests a lower one, so those that have one needn't be typical. Nor has it one in a method in which the hop is shallow, with a filled level at its start or a counted saddle over the conduction edge or within 0.3 eV of it. Of a site's hops that end with the same sort of bonds among anions, only the lowest counts, and none does where a lower way was left unjoined. At 14 sites of seven such defects in two compositions, r²SCAN's search was repeated with about twice the starts and paths. Two, of F and Cl in an O's place, found lower starts and hadn't ended. Of the others' 14 lowest barriers, eight stayed within 0.05 eV, and six fell, by 3 to 23%, so a lower hop is often missed. Converged again in cells four times as large, in r²SCAN at the lower cutoff, 13 barriers moved by 0.06 eV (root mean square; 4% of their mean), and one of them by about 20%. Another, which moves 26 atoms, didn't converge there. At the same structures, 94 r²SCAN barriers, none of them O₂'s, differed in VASP by 0.05 eV (root mean square; 4% of their mean), and the oxide ion's by 9%. Against the RPA at the same structures, 131 barriers of F, Cl, N₂ and the oxide ion differed by 8% in r²SCAN, 4% in HSE06, 5% in DD-PBE0 and 14% in HISS (root mean squares, over their mean of 1.3 eV). These defects' prefactors weren't tested, and nor was the harmonic approximation. We know of no measured barrier or rate that is surely this defect's, so these values are unchecked."], "members": [{"member": "cell 1, site 110", "r²SCAN": 1.37, "HSE06": 1.46, "DD-PBE0": 1.43, "HISS": 1.42, "HSE06, relaxed": 1.45}, {"member": "cell 2, site 140", "r²SCAN": 1.13, "HSE06": 1.28, "DD-PBE0": 1.37, "HISS": 1.58, "HSE06, relaxed": 1.28}, {"member": "cell 3, site 99", "r²SCAN": 2.64, "HSE06": 2.77, "DD-PBE0": 2.8, "HISS": 2.91}, {"member": "cell 4, site 80", "r²SCAN": 2.01, "HSE06": 2.22, "DD-PBE0": 2.25, "HISS": 2.35, "HSE06, relaxed": 2.22}, {"member": "cell 5, site 115", "r²SCAN": 1.48, "HSE06": 1.56, "DD-PBE0": 1.54, "HISS": 1.54, "HSE06, relaxed": 1.55}, {"member": "cell 6, site 88", "r²SCAN": 1.91, "HSE06": 2.02, "DD-PBE0": 2.03, "HISS": 2.11, "HSE06, relaxed": 2.02}, {"member": "cell 7, site 93", "r²SCAN": 1.04, "HSE06": 1.08, "DD-PBE0": 1.08, "HISS": 1.08, "HSE06, relaxed": 1.09}], "agreement": {"margin": 0.05, "all methods": {"on_each_member's_sign": {"agree": 7, "disagree": 0}, "on_each_pair's_order": {"agree": 19, "disagree": 1, "too_close_to_tell": 1}}, "HSE06 against r²SCAN": {"on_each_member's_sign": {"agree": 7, "disagree": 0}, "on_each_pair's_order": {"agree": 21, "disagree": 0}, "mean_difference": 0.116, "mean_absolute_difference_as_percent_of_the_mean_size": 7.0, "mean_absolute_difference_in_changes_between_members_as_percent_of_their_mean_size": 9.7}, "DD-PBE0 against r²SCAN": {"on_each_member's_sign": {"agree": 7, "disagree": 0}, "on_each_pair's_order": {"agree": 21, "disagree": 0}, "mean_difference": 0.131, "mean_absolute_difference_as_percent_of_the_mean_size": 7.9, "mean_absolute_difference_in_changes_between_members_as_percent_of_their_mean_size": 14.9}, "HISS against r²SCAN": {"on_each_member's_sign": {"agree": 7, "disagree": 0}, "on_each_pair's_order": {"agree": 19, "disagree": 1, "too_close_to_tell": 1}, "mean_difference": 0.201, "mean_absolute_difference_as_percent_of_the_mean_size": 12.2, "mean_absolute_difference_in_changes_between_members_as_percent_of_their_mean_size": 28.5}, "HSE06, relaxed against r²SCAN": {"on_each_member's_sign": {"agree": 6, "disagree": 0}, "on_each_pair's_order": {"agree": 15, "disagree": 0}, "mean_difference": 0.112, "mean_absolute_difference_as_percent_of_the_mean_size": 7.5, "mean_absolute_difference_in_changes_between_members_as_percent_of_their_mean_size": 14.7}}}, {"quantity": "the formation energy at charge 0, in eV", "methods_and_checks": ["Plane-wave PAW DFT in our DFT code, in periodic amorphous cells of about 72 metal atoms that a learned potential quenched and r²SCAN relaxed. r²SCAN found the structures, and the hybrids are single points there. DD-PBE0 has 1/ε∞ of exact exchange, and HISS is a double range-separated hybrid. Each site is an O that was chosen beside its cell's widest void. \"HSE06, relaxed\" is no single point, but has each structure converged again in HSE06. At each charge DFT relaxed starting structures about the site. Where a first round of those gave a form of the wanted sort, with an even number of electrons, a learned potential proposed more. The lowest form of that sort was taken, which needn't be the lowest in the cell. Where hops were searched, it then settled, step by step, into any lower minimum that it reaches with its charge kept, either over less than 0.2 eV or, if that minimum is no hop away, by a way no higher than its lowest hop. The film wasn't annealed about it. Only whole, neutral N₂ was searched. The first starts lay within about 3.5 Å of the chosen O, and were followed wherever they relaxed to. No dispersion correction was added, which would lower a molecule's energy in the film. Its turning and rattling are treated as harmonic vibrations, which is crude in a wide void. A formation energy counts from the free molecule at rest. A site that has no such form, as one that traps nothing, has no value. At 30 sites of ten such defects in three compositions, r²SCAN's search was repeated with up to twice the starts and other random shakes. Of their 55 forms, 51 kept their energy within 0.05 eV. The other four differed by 0.3 to 0.5 eV (20 to 35% of r²SCAN's mean gap), two each way, so a search can miss a lower form. In cells four times as large, relaxed again in r²SCAN at the lower cutoff and with no new search, 55 formation energies moved by 0.13 eV, and 39 levels by 0.12 (root mean squares; both about 9% of that gap). Those of charged added O, of two holes and of two trapped electrons moved by up to 0.5. At the same structures, 16 r²SCAN levels differed in VASP by 0.04 eV, and 47 formation energies by 0.08 (root mean squares; 3 and 6% of that gap). No energy or level of this defect in an amorphous film was compared with a measurement, so those and their trends with composition are unchecked."], "members": [{"member": "cell 1, site 110", "r²SCAN": 0.09, "HSE06": 0.44, "DD-PBE0": 0.4, "HISS": 0.32, "HSE06, relaxed": 0.43}, {"member": "cell 2, site 140", "r²SCAN": 0.65, "HSE06": 0.99, "DD-PBE0": 0.93, "HISS": 0.83, "HSE06, relaxed": 0.98}, {"member": "cell 3, site 99", "r²SCAN": 0.13, "HSE06": 0.46, "DD-PBE0": 0.42, "HISS": 0.33, "HSE06, relaxed": 0.46}, {"member": "cell 4, site 80", "r²SCAN": -0.01, "HSE06": 0.24, "DD-PBE0": 0.2, "HISS": 0.1, "HSE06, relaxed": 0.24}, {"member": "cell 5, site 115", "r²SCAN": 0.19, "HSE06": 0.52, "DD-PBE0": 0.49, "HISS": 0.41, "HSE06, relaxed": 0.52}, {"member": "cell 6, site 88", "r²SCAN": 0.18, "HSE06": 0.51, "DD-PBE0": 0.49, "HISS": 0.44, "HSE06, relaxed": 0.51}, {"member": "cell 7, site 93", "r²SCAN": 0.57, "HSE06": 0.99, "DD-PBE0": 0.96, "HISS": 0.91, "HSE06, relaxed": 0.97}], "agreement": {"margin": 0.05, "all methods": {"on_each_member's_sign": {"agree": 6, "disagree": 0, "too_close_to_tell": 1}, "on_each_pair's_order": {"agree": 17, "disagree": 1, "too_close_to_tell": 3}}, "HSE06 against r²SCAN": {"on_each_member's_sign": {"agree": 6, "disagree": 0, "too_close_to_tell": 1}, "on_each_pair's_order": {"agree": 17, "disagree": 0, "too_close_to_tell": 4}, "mean_difference": 0.336, "mean_absolute_difference_as_percent_of_the_mean_size": 129.1, "mean_absolute_difference_in_changes_between_members_as_percent_of_their_mean_size": 18.7}, "DD-PBE0 against r²SCAN": {"on_each_member's_sign": {"agree": 6, "disagree": 0, "too_close_to_tell": 1}, "on_each_pair's_order": {"agree": 17, "disagree": 0, "too_close_to_tell": 4}, "mean_difference": 0.299, "mean_absolute_difference_as_percent_of_the_mean_size": 114.8, "mean_absolute_difference_in_changes_between_members_as_percent_of_their_mean_size": 20.7}, "HISS against r²SCAN": {"on_each_member's_sign": {"agree": 6, "disagree": 0, "too_close_to_tell": 1}, "on_each_pair's_order": {"agree": 17, "disagree": 1, "too_close_to_tell": 3}, "mean_difference": 0.22, "mean_absolute_difference_as_percent_of_the_mean_size": 84.6, "mean_absolute_difference_in_changes_between_members_as_percent_of_their_mean_size": 29.3}, "HSE06, relaxed against r²SCAN": {"on_each_member's_sign": {"agree": 6, "disagree": 0, "too_close_to_tell": 1}, "on_each_pair's_order": {"agree": 17, "disagree": 0, "too_close_to_tell": 4}, "mean_difference": 0.33, "mean_absolute_difference_as_percent_of_the_mean_size": 126.9, "mean_absolute_difference_in_changes_between_members_as_percent_of_their_mean_size": 15.7}}}]}